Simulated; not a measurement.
{"formula": "Y3PtCu3", "space_group": "Imm2", "property": "Bader charges", "method": {"name": "r²SCAN, with Bader's analysis of the density", "program": "our DFT code", "known_error": "In our tests on over 100 crystals, our DFT code's and VASP's mean charges of an element differed by 0.01 e in the median, and by about 0.3 e at most, in perchlorates, where our DFT code's match a calculation with all the electrons."}, "notes": ["Sites are numbered by element in the order of the structure's list, and are given only where an element's atoms differ by 0.05 e or more.", "A Bader charge is not an oxidation state: in a salt it's usually smaller, and in an alloy it also counts how the atoms share the space.", "Our own script averages the atoms' charges, and gives any maximum of the density on a bond between two like atoms of a non-metal or metalloid to those atoms.", "Electrons between the atoms, as in an electride, count as an atom's unless the density has a maximum there.", "The values leave out spin–orbit coupling."], "structure": {"cell": {"a": 3.744, "b": 4.238, "c": 18.324}, "sites": [["Y", "2a", 0, 0, 0], ["Y", "2a", 0, 0, 0.367], ["Y", "2b", 0, 0.5, 0.179], ["Pt", "2b", 0, 0.5, 0.6171], ["Cu", "2a", 0, 0, 0.5353], ["Cu", "2a", 0, 0, 0.8223], ["Cu", "2b", 0, 0.5, 0.7525]], "relaxed_in": "r²SCAN", "starting_structure": "a guess, made by putting other elements into a known structure and scaling its cell"}, "values": {"mean_charges_e": {"Y": 1.62, "Pt": -1.68, "Cu": -1.06}, "charges_of_unlike_sites_e": {"Y1": 1.56, "Y2": 1.52, "Y3": 1.79, "Cu1": -1.09, "Cu2": -1.32, "Cu3": -0.78}, "mean_basin_volumes_Å3": {"Y": 16.9, "Pt": 26.7, "Cu": 22.7}}, "ground_state": {"method": "r²SCAN", "program": "our DFT code", "energy_above_hull_meV_per_atom": 80, "magnetic_order": "none"}, "run_times": {"this_property": ["Our DFT code, r²SCAN single point with Bader charges (7 atoms, 640 k-points): 68 s on 4 vCPUs (AMD EPYC)."]}}